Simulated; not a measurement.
{"series": "Adsorption of SiH3(NMe2) on H-ended (100) faces", "what_changes": "the semiconductor", "about": "These values are gathered from the members' own records, and the series may have further members that aren't given here. A pair of members is compared in the methods that have both. The methods disagree on it if two put it in opposite orders, each by more than any stated margin, and it's otherwise too close to tell if one is within that margin. Signs are counted likewise. A percentage is null where the mean size is within the margin. Agreement between methods doesn't show that they're right.", "quantities": [{"quantity": "adsorption energy, in eV", "methods_and_checks": ["Plane-wave PAW DFT, with one adsorbate in a periodic slab's cell. A learned potential proposed the poses, r²SCAN+rVV10 relaxed the best, and the other functionals took its lowest structure, which they relaxed again on metals and left as it was elsewhere, so another form may be lower in them. Each value is for the lowest structure found in which the adsorbate stays whole, counted from the clean slab and the free adsorbate, and is negative for binding. A member that reacted in every start, or in effect in its lowest structure, is missing. Reactions weren't searched for and no barrier was calculated, so a member with no remark on a lower product may be only metastable too. Members can also differ in their cell, as each one's coverage shows, and unlike surfaces in their slab's thickness and in how fully they're ended."], "members": [{"member": "diamond(100)-(2×1), with one H on each dimer atom", "note": "1.0 per nm²; no bond to the surface; its class is unchecked against measurements", "r²SCAN+rVV10": -0.41, "rev-vdW-DF2": -0.36, "RPBE-D3": -0.38, "HSE06-D3": -0.43, "ωB97M-V": -0.49}, {"member": "Si(100)-(2×1), with one H on each dimer atom", "note": "0.8 per nm²; no bond to the surface; its class is unchecked against measurements", "r²SCAN+rVV10": -0.35, "rev-vdW-DF2": -0.36, "RPBE-D3": -0.33, "HSE06-D3": -0.49, "ωB97M-V": -0.46}, {"member": "Si₀.₅Ge₀.₅(100)-(2×1), with one H on each dimer atom", "note": "0.8 per nm²; no bond to the surface; its class is unchecked against measurements", "r²SCAN+rVV10": -0.36, "rev-vdW-DF2": -0.36, "RPBE-D3": -0.34, "HSE06-D3": -0.5, "ωB97M-V": -0.47}, {"member": "Ge(100)-(2×1), with one H on each dimer atom", "note": "0.8 per nm²; no bond to the surface; its class is unchecked against measurements", "r²SCAN+rVV10": -0.37, "rev-vdW-DF2": -0.33, "RPBE-D3": -0.33, "HSE06-D3": -0.5, "ωB97M-V": -0.47}, {"member": "GaAs(100)-(2×2), ending in As dimers with one H each", "note": "0.8 per nm²; no bond to the surface; its class is unchecked against measurements", "r²SCAN+rVV10": -0.46, "rev-vdW-DF2": -0.41, "RPBE-D3": -0.46, "HSE06-D3": -0.63, "ωB97M-V": -0.55}, {"member": "InP(100)-(2×2), ending in P dimers with one H each", "note": "0.7 per nm²; no bond to the surface; its class is unchecked against measurements", "r²SCAN+rVV10": -0.51, "rev-vdW-DF2": -0.46, "RPBE-D3": -0.49, "HSE06-D3": -0.65, "ωB97M-V": -0.6}], "agreement": {"margin": 0.05, "all methods": {"on_each_member's_sign": {"agree": 6, "disagree": 0}, "on_each_pair's_order": {"agree": 5, "disagree": 1, "too_close_to_tell": 9}}, "rev-vdW-DF2 against r²SCAN+rVV10": {"on_each_member's_sign": {"agree": 6, "disagree": 0}, "on_each_pair's_order": {"agree": 5, "disagree": 0, "too_close_to_tell": 10}, "mean_difference": 0.03, "mean_absolute_difference_as_percent_of_the_mean_size": 8.1, "mean_absolute_difference_in_changes_between_members_as_percent_of_their_mean_size": 40.4}, "RPBE-D3 against r²SCAN+rVV10": {"on_each_member's_sign": {"agree": 6, "disagree": 0}, "on_each_pair's_order": {"agree": 7, "disagree": 0, "too_close_to_tell": 8}, "mean_difference": 0.0217, "mean_absolute_difference_as_percent_of_the_mean_size": 5.3, "mean_absolute_difference_in_changes_between_members_as_percent_of_their_mean_size": 20.2}, "HSE06-D3 against r²SCAN+rVV10": {"on_each_member's_sign": {"agree": 6, "disagree": 0}, "on_each_pair's_order": {"agree": 7, "disagree": 1, "too_close_to_tell": 7}, "mean_difference": -0.123, "mean_absolute_difference_as_percent_of_the_mean_size": 30.1, "mean_absolute_difference_in_changes_between_members_as_percent_of_their_mean_size": 68.4}, "ωB97M-V against r²SCAN+rVV10": {"on_each_member's_sign": {"agree": 6, "disagree": 0}, "on_each_pair's_order": {"agree": 7, "disagree": 0, "too_close_to_tell": 8}, "mean_difference": -0.0967, "mean_absolute_difference_as_percent_of_the_mean_size": 23.6, "mean_absolute_difference_in_changes_between_members_as_percent_of_their_mean_size": 19.3}}}]}